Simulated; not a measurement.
{"material": "R-3m Sr₃V₂O₈(0001) on P6₃/mmc WSe₂(0001)", "family": "junctions of semiconductors and insulators", "design": {"substrate": "WSe2", "film": "Sr3V2O8", "fit": 1}, "method": "One abrupt interface between two stoichiometric slabs in vacuum, at 0 K, with the film strained to the substrate. Indices are on the axes of each space group's standard setting. Each crystal was relaxed beforehand in r²SCAN+rVV10 in VASP. The learned potential PET-MAD ranked its faces and endings, and with D3 chose the arrangement, and but for magnetic metals and some other magnets set the film's thinning and inner displacements and each slab's far face, which DFT holds as they are. r²SCAN+rVV10 in our DFT code (PAW, 480 eV, dipole correction) relaxed up to 6 Å on each side of the interface, and the same atoms of each slab alone, for up to three pairs of endings. The values are those of the pair with the highest work of separation less the cost of its two cuts, which is the potential's less what the bare slabs gain in DFT. Band edges are those of the unstrained bulk crystals in HSE06, plus any spin–orbit shift from r²SCAN in VASP, lined up by the atoms' potentials in each slab's middle, and followed to the interface along any field there.", "check_against_measurements": {"summary": "The valence offsets were compared with published measurements on 103 pairs, whatever face was measured, and the conduction offsets on 40, many of them derived from measured gaps. They were 0.91 and 0.93 eV off (root mean square). Half of the valence offsets were within 0.38 eV, but 19 missed by over 1 eV, and the worst by 3.9 eV. Sorted afterwards, those with a face that is said to be made neutral by a partly filled plane, or with a warning of a field, did no better than predicting no change, and those with a gap of over 6 eV were about 1.2 eV off. The work and the dipole are unchecked. About a fifth of the library was added after this comparison: most of its magnets, ordered alloys and semimetals, every crystal of over 24 atoms, and those with Pr, Nd or a noble gas.", "properties": {"valence offset": {"bar": "missed, with a mean error in a change of 0.92 eV, against a bar of 0.35 and 1.76 for predicting no change", "least_change_taken_as_resolved": "0.95 eV"}, "conduction offset": {"bar": "missed, with a mean error in a change of 0.70 eV, against a bar of 0.35 and 1.42 for predicting no change", "least_change_taken_as_resolved": "0.95 eV"}}}, "known_limit": "Our DFT code often warns that a k-mesh, which is shifted off Γ, lacks the crystal's symmetry. For 107 bulk crystals with that warning, the HSE06 gaps were within 0.1 eV of VASP's. Its effect on the slabs is untested.", "warnings": ["Nothing tests how far the two crystals would react in time, or whether this interface could be grown. Other faces, endings or oxygen contents can give very different values."], "caution": "Some of these results are doubtful; see the notes after them.", "substrate": {"formula": "WSe2", "space_group": "P6_3/mmc", "lattice_lengths_A": [3.299, 3.299, 13.083], "face": "(0001)", "cells_in_the_ending": 1, "outer_planes_before_relaxing": "Se, W at 1.7 Å", "on_the_relaxed_bare_face": "each element's outermost atom lies at a depth of 0.0 Å for Se and 1.7 Å for W", "hse06_gap_eV": 1.42, "r2scan_rvv10_gap_without_spin_orbit_coupling_eV": 1.12, "spin_orbit_coupling_included": true, "bare_ionisation_energy_eV": 5.12, "bare_electron_affinity_eV": 3.7}, "film": {"formula": "Sr3V2O8", "space_group": "R-3m", "lattice_lengths_A": [5.579, 5.579, 20.135], "face": "(0001)", "cells_in_the_ending": 1, "outer_planes_before_relaxing": "Sr, O₃ at 0.6 Å, V at 1.2 Å, SrO at 2.5 Å", "on_the_relaxed_bare_face": "each element's outermost atom lies at a depth of 0.0 Å for Sr, 0.2 Å for O and 1.0 Å for V", "note": "The lattice lengths are the unstrained crystal's, and the bare levels the strained film's.", "hse06_gap_eV": 5.23, "r2scan_rvv10_gap_without_spin_orbit_coupling_eV": 4.06, "spin_orbit_coupling_included": true, "bare_ionisation_energy_eV": 5.45, "bare_electron_affinity_eV": 0.22}, "fit": "1 cell of Sr₃V₂O₈(0001) on 3 of WSe₂(0001), with [11-20] along [1-100], in 28.3 Å² and 75 atoms; the film is strained by +2.4% and +2.4% in the plane and −1.3% along its normal", "values": {"valence_offset_eV": -0.78, "conduction_offset_eV": 3.03, "work_of_separation_J_per_m2": 0.38, "shortest_distance_across_A": 3.32, "interface_dipole_eV": -0.45, "alignment": "straddling (type I), with the lower conduction edge in WSe₂ and the higher valence edge in WSe₂"}, "standard_errors": {}, "definitions": {"valence_offset_eV": "The film's valence edge less the substrate's.", "conduction_offset_eV": "The film's conduction edge less the substrate's.", "work_of_separation_J_per_m2": "The energy to part the interface into two relaxed slabs, with the film still strained.", "shortest_distance_across_A": "The shortest distance between an atom of the substrate and one of the film.", "interface_dipole_eV": "How far joining raises the film's levels against the substrate's, from where a common vacuum level puts them."}, "search": ["the learned potential PET-MAD, with D3's dispersion, relaxed 32 placings, and has a work of separation of 0.48 J/m² for this one", "WSe₂ ends, before relaxing and in one cell of its face, in Se, W at 1.7 Å", "Sr₃V₂O₈ ends, before relaxing and in one cell of its face, in Sr, O₃ at 0.6 Å, V at 1.2 Å, SrO at 2.5 Å"], "other_endings": [], "bonding": "shortest distance across 3.32 Å (O–Se, the film's atom first); contacts within 1.17 times their covalent radii and 0.7 Å of both atoms' shortest: Sr–Se 10.6 per nm² at 3.34–3.45 Å", "structure": {"cell_A": [[0.0, 5.715, 0.0], [-4.949, -2.857, 0.0], [0.0, 0.0, 57.6]], "symbols": "Se W Se Se W Se Se W Se Se W Se Se W Se Se W Se Se W Se Se W Se Se W Se Se W Se Se W Se Se W Se Sr O O O V O Sr O V O O O Sr Sr O O O V O Sr O V O O O Sr Sr O O O V O Sr O V O O O Sr", "substrate_atoms": 36, "positions_from_the_learned_potential_A": [[-1.64, 0.95, 6.82], [-3.3, 1.9, 8.49], [-1.65, 0.95, 10.15], [-3.3, 1.9, 13.46], [-1.65, 0.95, 15.13], [-3.3, 1.9, 16.8], [-1.65, 0.95, 20.01], [-3.3, 1.9, 21.67], [-1.65, 0.95, 23.34], [-1.79, 2.76, 26.55], [-0.14, 1.8, 28.21], [-1.79, 2.74, 29.85], [-3.29, 3.8, 6.82], [-4.95, -0.96, 8.49], [-3.3, 3.8, 10.15], [-0.0, 1.9, 13.46], [-3.3, -1.9, 15.13], [-0.0, 1.9, 16.8], [-3.3, -1.9, 20.01], [-0.0, 1.9, 21.67], [-3.3, -1.9, 23.34], [-3.44, -0.1, 26.54], [-1.79, 4.66, 28.2], [-3.45, -0.1, 29.87], [-4.94, 0.95, 6.82], [-1.65, 4.76, 8.49], [-4.95, 0.95, 10.15], [-1.65, 4.76, 13.46], [-0.0, 3.81, 15.13], [-1.65, 4.76, 16.8], [-0.0, 3.81, 20.01], [-1.65, 4.76, 21.67], [-0.0, 3.81, 23.34], [-0.14, 5.62, 26.54], [-3.44, 1.81, 28.2], [-0.14, 5.61, 29.87], [-3.59, 1.63, 50.78], [-3.68, -0.82, 50.15], [-1.43, 2.84, 50.31], [-0.76, 0.15, 50.56], [-0.35, 1.62, 49.78], [-3.97, 1.59, 48.52], [-1.8, 4.63, 48.41], [-0.62, 1.36, 48.13], [-3.73, 1.64, 46.85], [-0.37, 4.35, 46.22], [-2.79, 0.3, 46.35], [-2.99, 3.12, 46.39], [-0.43, 1.64, 45.72], [-2.08, 4.5, 44.37], [-2.1, 1.8, 43.75], [-4.68, 2.97, 43.75], [-4.4, 0.15, 43.75], [-3.73, 1.64, 43.19], [-2.08, 4.5, 41.97], [-0.43, 1.65, 41.74], [-3.73, 1.64, 41.5], [-2.08, 4.5, 40.28], [-3.7, -1.37, 39.72], [-1.13, 3.17, 39.72], [-1.4, 0.27, 39.72], [-3.73, 1.64, 39.1], [-0.43, 1.64, 37.75], [-0.42, 4.66, 37.09], [-3.01, 0.11, 37.22], [-2.74, 3.02, 37.17], [-2.07, 4.51, 36.63], [-0.73, 1.6, 35.36], [-3.45, 1.61, 35.06], [-2.25, -1.12, 34.96], [-0.38, 1.64, 33.69], [-1.87, 1.27, 32.92], [-4.16, -2.39, 33.24], [-4.84, 0.35, 33.24], [-1.96, 4.48, 32.66]], "relaxed_positions_A": [[-1.64, 0.95, 6.82], [-3.3, 1.9, 8.49], [-1.65, 0.95, 10.15], [-3.3, 1.9, 13.46], [-1.65, 0.95, 15.13], [-3.3, 1.9, 16.8], [-1.65, 0.95, 20.01], [-3.3, 1.9, 21.67], [-1.65, 0.95, 23.34], [-1.84, 2.71, 26.7], [-0.2, 1.76, 28.36], [-1.85, 2.7, 30.02], [-3.29, 3.8, 6.82], [-4.95, -0.96, 8.49], [-3.3, 3.8, 10.15], [0.0, 1.9, 13.46], [-3.3, -1.9, 15.13], [0.0, 1.9, 16.8], [-3.3, -1.9, 20.01], [0.0, 1.9, 21.67], [-3.3, -1.9, 23.34], [-3.5, -0.14, 26.69], [-1.84, 4.62, 28.35], [-3.5, -0.14, 30.02], [-4.94, 0.95, 6.82], [-1.65, 4.76, 8.49], [-4.95, 0.95, 10.15], [-1.65, 4.76, 13.46], [0.0, 3.81, 15.13], [-1.65, 4.76, 16.8], [0.0, 3.81, 20.01], [-1.65, 4.76, 21.67], [0.0, 3.81, 23.34], [-0.19, 5.57, 26.69], [-3.5, 1.76, 28.36], [-0.19, 5.57, 30.03], [-3.52, 1.7, 50.91], [-3.6, -0.74, 50.29], [-1.36, 2.91, 50.45], [-0.68, 0.22, 50.7], [-0.27, 1.69, 49.92], [-3.9, 1.67, 48.66], [-1.73, 4.7, 48.55], [-0.55, 1.43, 48.26], [-3.66, 1.72, 46.99], [-0.29, 4.43, 46.35], [-2.71, 0.37, 46.48], [-2.92, 3.19, 46.52], [-0.36, 1.72, 45.86], [-2.01, 4.58, 44.51], [-2.03, 1.88, 43.88], [-4.61, 3.05, 43.89], [-4.33, 0.23, 43.89], [-3.66, 1.72, 43.33], [-2.01, 4.57, 42.1], [-0.35, 1.72, 41.87], [-3.66, 1.72, 41.64], [-2.01, 4.57, 40.42], [-3.63, -1.3, 39.86], [-1.05, 3.25, 39.86], [-1.33, 0.35, 39.86], [-3.66, 1.72, 39.23], [-0.36, 1.72, 37.89], [-0.36, 4.74, 37.2], [-2.96, 0.16, 37.36], [-2.65, 3.08, 37.29], [-2.01, 4.58, 36.76], [-0.66, 1.69, 35.47], [-3.4, 1.64, 35.2], [-2.2, -1.03, 35.08], [-0.32, 1.67, 33.8], [-1.81, 1.32, 33.03], [-4.11, -2.37, 33.35], [-4.76, 0.38, 33.31], [-1.92, 4.51, 32.83]], "largest_force_eV_per_A": 0.071}, "notes_on_the_results": {"warnings": ["The joined cell has rearranged, moving an atom of Se in WSe₂ by 1.7 Å, and another search could end elsewhere.", "Alone, the slab of WSe₂ has rearranged, moving an atom of W by 1.9 Å, much as in the joined cell. Its bare levels are that slab's, and the work is measured against it."]}, "run_times": ["structure search with the learned potential PET-MAD and D3 (75 atoms): 172 s on 16 vCPUs (AMD EPYC).", "r²SCAN+rVV10 potentials and edges of a bulk crystal in our DFT code, 2 runs (6 to 13 atoms): 6 to 11 s each on 16 vCPUs (AMD EPYC).", "HSE06 band edges of a bulk crystal in our DFT code, 2 runs (6 to 13 atoms): 15 to 22 s each on 16 vCPUs (AMD EPYC).", "r²SCAN+rVV10 relaxation of a slab in our DFT code, 3 runs (36 to 75 atoms): 27 to 527 s each on 16 vCPUs (AMD EPYC).", "r²SCAN+rVV10 single point of a slab in our DFT code, 3 runs (36 to 75 atoms): 27 to 123 s each on 16 vCPUs (AMD EPYC, Intel Xeon)."]}